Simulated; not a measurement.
{"formula": "Sr2Cu7", "space_group": "R-3m", "property": "Bader charges", "method": {"name": "r²SCAN, with Bader's analysis of the density", "program": "our DFT code", "known_error": "In our tests on over 100 crystals, our DFT code's and VASP's mean charges of an element differed by 0.01 e in the median, and by about 0.3 e at most, in perchlorates, where our DFT code's match a calculation with all the electrons."}, "notes": ["Sites are numbered by element in the order of the structure's list, and are given only where an element's atoms differ by 0.05 e or more.", "A Bader charge is not an oxidation state: in a salt it's usually smaller, and in an alloy it also counts how the atoms share the space.", "Our own script averages the atoms' charges, and gives any maximum of the density on a bond between two like atoms of a non-metal or metalloid to those atoms.", "Electrons between the atoms, as in an electride, count as an atom's unless the density has a maximum there."], "values": {"mean_charges_e": {"Sr": 1.28, "Cu": -0.36}, "charges_of_unlike_sites_e": {"Sr1": 1.21, "Sr2": 1.34, "Cu1": -0.63, "Cu2": -0.27, "Cu3": -0.25, "Cu4": -0.28, "Cu5": -0.43}, "mean_basin_volumes_Å3": {"Sr": 17.9, "Cu": 16.4}}, "structure": {"cell": {"a": 5.31, "c": 37.046}, "sites": [["Sr", "6c", 0, 0, 0.3512], ["Sr", "6c", 0, 0, 0.449], ["Cu", "3a", 0, 0, 0], ["Cu", "6c", 0, 0, 0.114], ["Cu", "6c", 0, 0, 0.2208], ["Cu", "9d", 0.5, 0, 0.5], ["Cu", "18h", 0.163, 0.837, 0.9398]], "relaxed_in": "r²SCAN", "starting_structure": "a guess, made by putting other elements into a known structure and scaling its cell"}, "ground_state": {"method": "r²SCAN", "program": "our DFT code", "energy_above_hull_meV_per_atom": 56, "magnetic_order": "none"}, "run_times": {"this_property": ["Our DFT code, r²SCAN single point with Bader charges (18 atoms, 392 k-points): 33 s on 16 vCPUs (Intel Xeon)."]}}